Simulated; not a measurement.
{"formula": "Y8IrIn3", "space_group": "P6_3mc", "property": "magnetic ground state among collinear orders", "method": {"name": "r²SCAN", "program": "dft", "known_error": "On metals with no moment on V to Ni or in an f shell in our tests, it told rightly whether a magnet has a net moment or is an antiferromagnet in 4 of 7, gave moments to 7 of 18 that have no magnetic order, and made weak magnets' moments several times too large. Its competing phases and elements may have used any of our builds. Put on one zero, their energies agreed within 0.13 meV per atom in nine of ten, but about one magnetic run in fifty ended in another state."}, "notes": ["The values leave out spin–orbit coupling."], "caution": "Some of these results are doubtful; see the notes after them.", "values": {"magnetic_order": "none", "kind_of_order_is_decided_in_this_method": true, "net_moment_μB_per_formula_unit": 0.0}, "structure": {"cell": {"a": 10.398, "c": 7.155}, "sites": [["Y", "2a", 0, 0, 0], ["Y", "2b", "1/3", "2/3", 0.1017], ["Y", "6c", 0.1759, 0.8241, 0.7781], ["Y", "6c", 0.465, 0.535, 0.4849], ["Ir", "2b", "1/3", "2/3", 0.7111], ["In", "6c", 0.1636, 0.8364, 0.2346]], "relaxed_in": "r²SCAN", "starting_structure": "a guess, made by putting other elements into another crystal's structure, and relaxing or resizing it with learned potentials"}, "ground_state": {"method": "r²SCAN", "program": "dft", "energy_above_hull_meV_per_atom": 0}, "notes_on_the_results": {"notes": ["No lower state came from starting with parallel or opposed spins.", "The ground state's bands, in r²SCAN, touch or overlap only slightly, and that functional can close a real gap.", "Spin–orbit coupling takes the ground state's density of states at the Fermi level from 0.09 to 0.17 per eV per atom."]}}